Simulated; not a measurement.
{"formula": "Mg3VN3", "space_group": "Cmcm", "property": "elastic stiffness", "method": {"name": "r²SCAN, from the stresses under small strains with the atoms relaxed, at 0 K", "program": "dft", "known_error": "In our tests of r²SCAN on semiconductors and insulators without moments, the bulk modulus was typically 6% from the measured one (167 crystals), and the shear modulus 4%, mostly too high (57)."}, "caution": "Some of these results are doubtful; see the notes after them.", "structure": {"cell": {"a": 7.757, "b": 9.707, "c": 4.42}, "sites": [["Mg", "4c", 0, 0.1061, 0.25], ["Mg", "8g", 0.221, 0.3917, 0.25], ["V", "4c", 0, 0.6941, 0.25], ["N", "4c", 0, 0.8801, 0.25], ["N", "8g", 0.2072, 0.6144, 0.25]], "relaxed_in": "r²SCAN", "starting_structure": "a guess, made by putting other elements into another crystal's structure, and relaxing or resizing it with learned potentials"}, "values": {"bulk_modulus_GPa": null, "shear_modulus_GPa": null, "young_modulus_GPa": null, "poisson_ratio": null, "elastically_stable": null, "elastic_constants_GPa": null, "density_g_per_cm3": 3.31}, "ground_state": {"method": "r²SCAN", "program": "dft", "energy_above_hull_meV_per_atom": 43, "magnetic_order": "none"}, "notes_on_the_results": {"notes": ["A strain of about 1% moves atoms by up to 0.21 Å, too far for the stresses to be taken as linear in it, so there are no reliable elastic constants. The crystal is very soft along that motion, or unstable. Atoms of the site Mg2, counting that element's sites in the structure's order, move furthest, one of them roughly along b, under the strain ε₃ = +1%, ε₆ = −1.5% (x along a and y in the plane of a and b).", "A linear fit to the stresses all the same gives, in GPa, C₁₁ = 232, C₁₂ = 116, C₁₃ = 82.2, C₂₂ = 151, C₂₃ = 73.1, C₃₃ = 219, C₄₄ = 83.0, C₅₅ = 81.0, C₆₆ = 84.2 (atoms relaxed under strains of about 1%, x along a and y in the plane of a and b). Hill's mean of those gives a bulk modulus of 124 GPa and a shear modulus of 67.3 GPa. These numbers may be far off, and don't count as results.", "The remaining notes are on the crystal's structure and ground state.", "At its size, the gap in r²SCAN is typically 20 to 40% too narrow, by our tests, and can be under half the real one."]}, "run_times": {"this_property": ["r²SCAN relaxation in a fixed cell for the elastic constants, 6 runs (14 atoms, 336 k-points): from 17 s (5 steps) to 57 s (8 steps) on 16 vCPUs, summing to 3.1 min."]}}